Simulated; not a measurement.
{"formula": "PtTi3Te6", "space_group": "R-3", "property": "plasma frequency and Fermi velocity", "method": {"name": "r²SCAN", "program": "The DFT code and BoltzTraP2 26.3.1", "known_error": "In our tests on 28 metals, its plasma frequencies missed the measured ones by 13% in the median and were mostly too high, most of all in the magnets Fe and FeSn, at 1.7 and 2.6 times the measured."}, "notes": ["BoltzTraP2 interpolated the bands from 464 irreducible k-points. The sums over the Fermi surface are at 300 K, without spin–orbit coupling. The plasma frequency is Drude's, unscreened. All electrons are taken to have one mean free path λ, which isn't calculated. Correlations that make electrons heavier are left out."], "values": {"plasma_frequency_eV": 2.31, "rms_fermi_velocity_1e5_m_per_s": 3.23, "resistivity_times_mean_free_path_1e-16_ohm_m2": 32.0, "lowest_plasma_frequency_eV": 2.18, "highest_plasma_frequency_eV": 2.37, "resistivity_times_mean_free_path_along_best_axis_1e-16_ohm_m2": 29.9, "resistivity_times_mean_free_path_along_worst_axis_1e-16_ohm_m2": 37.1}, "structure": {"cell": {"a": 6.683, "c": 19.469}, "sites": [["Pt", "3a", 0, 0, 0], ["Ti", "3b", 0, 0, 0.5], ["Ti", "6c", 0, 0, 0.1633], ["Te", "18f", 0.0015, 0.3432, 0.919]], "relaxed_in": "r²SCAN", "starting_structure": "a guess, made by putting other elements into a known structure and scaling its cell"}, "ground_state": {"method": "r²SCAN", "program": "dft", "energy_above_hull_meV_per_atom": 104, "magnetic_order": "none"}, "notes_on_the_results": {"notes": ["The plasma frequency is 2.37 eV in the ab plane and 2.18 along c, with a root mean square of 2.31. On their own k-mesh, these sums have 0.49 states per eV and atom at the Fermi level.", "The resistivity times λ is 29.9 × 10⁻¹⁶ Ω m² in the ab plane and 37.1 along c, with a harmonic mean of 32.0."]}, "run_times": {"this_property": ["r²SCAN single point with band energies, 5 runs (10 atoms, 200 k-points): from 9 s (bands at 60 k-points) to 21 s (bands at 464 k-points) on 16 vCPUs (AMD EPYC), summing to 82 s.", "BoltzTraP2, band interpolation and Boltzmann transport, 3 runs (10 atoms, 6 bands): from 4 s (60 irreducible k-points) to 4 s (464 irreducible k-points) on 4 vCPUs (AMD EPYC), summing to 12 s.", "Together these used 23 vCPU-minutes."]}}